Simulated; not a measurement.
{"series": "The 180° wall on (21-30), an IDB* with a kink every 2½ cells, whose step moves those kinks, in AlN with about 12% of its Al replaced, in arrangement 1", "what_changes": "the guests", "about": "These values are gathered from the members' own records, and the series may have further members that aren't given here. A pair of members is compared in the methods that have both. The methods disagree on it if two put it in opposite orders, each by more than any stated margin, and it's otherwise too close to tell if one is within that margin. Signs are counted likewise. A percentage is null where the mean size is within the margin. Agreement between methods doesn't show that they're right.", "quantities": [{"quantity": "the wall's energy, in mJ/m²", "methods_and_checks": ["Plane-wave PAW DFT at 0 K in the DFT code. The structures are r²SCAN+rVV10's, and the other methods are single points on those, scaled to their own lattices. No directly measured wall energy was found to check these against."], "members": [{"member": "B", "r²SCAN+rVV10": 279.0, "r²SCAN": 253.0, "PBEsol": 298.0, "LDA": 329.0, "HSE06": 268.0}, {"member": "Sc", "r²SCAN+rVV10": 251.0, "r²SCAN": 240.0, "PBEsol": 238.0, "LDA": 250.0, "HSE06": 239.0}], "agreement": {"margin": 10.0, "all methods": {"on_each_member's_sign": {"agree": 2, "disagree": 0}, "on_each_pair's_order": {"agree": 1, "disagree": 0}}, "r²SCAN against r²SCAN+rVV10": {"on_each_member's_sign": {"agree": 2, "disagree": 0}, "on_each_pair's_order": {"agree": 1, "disagree": 0}, "mean_difference": -18.5, "mean_absolute_difference_as_percent_of_the_mean_size": 7.0, "mean_absolute_difference_in_changes_between_members_as_percent_of_their_mean_size": 53.6}, "PBEsol against r²SCAN+rVV10": {"on_each_member's_sign": {"agree": 2, "disagree": 0}, "on_each_pair's_order": {"agree": 1, "disagree": 0}, "mean_difference": 3.0, "mean_absolute_difference_as_percent_of_the_mean_size": 6.0, "mean_absolute_difference_in_changes_between_members_as_percent_of_their_mean_size": 114.3}, "LDA against r²SCAN+rVV10": {"on_each_member's_sign": {"agree": 2, "disagree": 0}, "on_each_pair's_order": {"agree": 1, "disagree": 0}, "mean_difference": 24.5, "mean_absolute_difference_as_percent_of_the_mean_size": 9.6, "mean_absolute_difference_in_changes_between_members_as_percent_of_their_mean_size": 182.1}, "HSE06 against r²SCAN+rVV10": {"on_each_member's_sign": {"agree": 2, "disagree": 0}, "on_each_pair's_order": {"agree": 1, "disagree": 0}, "mean_difference": -11.5, "mean_absolute_difference_as_percent_of_the_mean_size": 4.3, "mean_absolute_difference_in_changes_between_members_as_percent_of_their_mean_size": 3.6}}}]}